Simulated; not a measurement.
{"material": "amorphous Si₆₇Y₁₂Al₁₁La₁₀ oxynitride with 11% N", "family": "silicate, aluminate and oxynitride glasses", "design": {"Al": 11, "Mg": 0, "Sr": 0, "La": 10, "Y": 12, "Sc": 0, "Ta": 0, "Ti": 0, "nitrogen": 11}, "nominal_atomic_percent": {"Si": 24.46, "Y": 4.38, "Al": 4.02, "La": 3.65, "O": 56.51, "N": 6.98}, "method": "One small cell of this glass, which a learned potential quenched from the melt. r²SCAN in the DFT code relaxed the atoms without spin, in a cell whose volume the potential had set, and HSE06 was run on the result. A gap lies between a cell's highest filled and lowest empty levels at Γ, so tail and defect states count. The formation energy is from the elements' crystals and O₂ and N₂ molecules, with no correction. The quench is many orders of magnitude faster than any real melt's, and the glass has no hydrogen or pores, so a deposited film may be denser or lighter. This composition may crystallise, unmix or lose nitrogen when it is really melted.", "check_against_measurements": "None of these values has been checked against measurements.", "atoms_in_the_cell": {"Al": 3, "La": 3, "N": 6, "O": 46, "Si": 20, "Y": 4}, "shows_crystalline_order": false, "formation_energy_ev_per_atom": -2.888, "r2scan_gap_ev": 3.783, "hse06_gap_ev": 5.179, "relaxation": {"converged": true, "steps": 10, "energy_change_ev": -0.115, "largest_force_left_ev_per_angstrom": 0.045}, "structure_from_the_learned_potential": {"cubic_cell_side_angstrom": 10.459, "positions_angstrom": {"Al": [[5.972, 8.19, 8.471], [4.029, 1.227, 4.222], [1.064, 10.158, 9.475]], "La": [[3.194, 4.343, 3.773], [7.604, 6.643, 1.137], [3.115, 2.64, 7.517]], "N": [[6.341, 3.855, 8.296], [5.728, 4.979, 3.526], [4.459, 2.574, 9.878], [8.982, 3.701, 7.041], [8.928, 0.948, 6.115], [10.15, 0.102, 3.088]], "O": [[4.138, 5.404, 7.952], [0.729, 2.074, 7.0], [2.263, 6.936, 6.826], [2.206, 1.973, 0.886], [5.895, 8.907, 2.199], [1.144, 4.598, 6.947], [3.351, 4.238, 1.408], [8.891, 8.04, 2.605], [0.91, 10.261, 5.543], [5.119, 5.301, 10.324], [7.743, 2.975, 3.127], [0.093, 6.5, 5.392], [7.158, 1.414, 9.431], [9.697, 3.123, 4.504], [6.074, 3.569, 1.309], [6.348, 7.526, 4.552], [4.625, 7.973, 7.387], [8.294, 0.063, 1.543], [6.585, 6.549, 8.692], [1.07, 8.467, 9.812], [4.119, 8.364, 3.917], [5.181, 10.382, 4.684], [7.417, 9.723, 4.05], [2.5, 0.627, 3.599], [1.519, 8.695, 3.376], [9.779, 2.539, 1.691], [4.361, 6.011, 5.503], [3.467, 8.269, 1.413], [2.406, 6.431, 3.065], [5.019, 2.382, 3.311], [8.924, 7.89, 10.042], [10.395, 10.284, 8.094], [5.234, 1.455, 7.591], [0.005, 6.653, 8.184], [7.097, 9.369, 7.87], [5.642, 8.588, 10.171], [4.328, 0.2, 0.781], [0.213, 6.111, 0.423], [8.8, 5.182, 2.5], [2.588, 0.59, 9.198], [6.883, 5.4, 6.06], [7.098, 2.78, 5.815], [3.421, 2.456, 5.373], [10.364, 0.452, 0.159], [0.591, 4.328, 2.869], [0.474, 3.448, 9.188]], "Si": [[3.363, 1.293, 0.043], [1.18, 10.238, 3.915], [4.672, 3.887, 0.574], [10.456, 0.583, 6.649], [5.912, 2.233, 8.873], [0.785, 6.241, 6.806], [8.779, 2.551, 5.692], [4.798, 9.123, 0.983], [7.308, 4.069, 6.894], [5.916, 5.976, 4.844], [0.088, 3.52, 7.647], [5.581, 5.31, 8.776], [3.832, 6.678, 6.917], [9.332, 3.646, 2.962], [2.938, 7.945, 2.936], [10.448, 7.259, 9.738], [9.777, 0.901, 1.611], [6.216, 3.461, 2.948], [5.727, 8.942, 3.879], [8.634, 9.618, 2.962]], "Y": [[8.394, 10.1, 9.51], [6.758, 0.348, 6.248], [1.122, 3.912, 0.755], [0.114, 6.527, 3.237]]}}, "structure_relaxed_by_dft": {"cubic_cell_side_angstrom": 10.459, "positions_angstrom": {"Al": [[5.964, 8.218, 8.467], [4.035, 1.191, 4.198], [1.086, 10.14, 9.49]], "La": [[3.246, 4.349, 3.789], [7.825, 6.562, 1.018], [3.112, 2.599, 7.499]], "N": [[6.317, 3.871, 8.271], [5.708, 4.884, 3.617], [4.46, 2.577, 9.894], [8.98, 3.691, 7.059], [8.917, 0.934, 6.139], [10.144, 0.081, 3.104]], "O": [[4.143, 5.472, 7.934], [0.709, 2.081, 7.006], [2.258, 6.965, 6.789], [2.216, 1.968, 0.928], [5.87, 8.943, 2.198], [1.149, 4.604, 6.914], [3.352, 4.252, 1.41], [8.907, 8.043, 2.566], [0.93, 10.282, 5.558], [5.11, 5.284, 10.299], [7.753, 2.915, 3.134], [0.053, 6.512, 5.423], [7.18, 1.482, 9.429], [9.697, 3.11, 4.529], [6.08, 3.589, 1.329], [6.359, 7.511, 4.539], [4.645, 8.015, 7.339], [8.313, 0.059, 1.529], [6.584, 6.575, 8.699], [1.089, 8.444, 9.842], [4.114, 8.313, 3.91], [5.175, 10.339, 4.678], [7.424, 9.709, 4.044], [2.501, 0.606, 3.575], [1.505, 8.671, 3.416], [9.797, 2.52, 1.709], [4.355, 6.037, 5.483], [3.432, 8.296, 1.416], [2.37, 6.417, 3.033], [5.012, 2.34, 3.279], [8.918, 7.994, 9.936], [10.419, 10.271, 8.101], [5.254, 1.459, 7.599], [0.032, 6.642, 8.19], [7.083, 9.415, 7.877], [5.59, 8.62, 10.148], [4.314, 0.21, 0.802], [10.417, 6.133, 0.411], [8.777, 5.152, 2.566], [2.592, 0.6, 9.222], [6.889, 5.423, 6.091], [7.108, 2.787, 5.809], [3.466, 2.409, 5.381], [10.397, 0.445, 0.177], [0.573, 4.325, 2.869], [0.54, 3.505, 9.175]], "Si": [[3.364, 1.302, 0.066], [1.183, 10.221, 3.925], [4.681, 3.897, 0.584], [10.454, 0.58, 6.661], [5.907, 2.252, 8.876], [0.793, 6.248, 6.804], [8.78, 2.542, 5.717], [4.777, 9.125, 0.982], [7.309, 4.071, 6.889], [5.92, 5.966, 4.857], [0.098, 3.543, 7.651], [5.57, 5.336, 8.756], [3.832, 6.724, 6.884], [9.344, 3.623, 2.989], [2.922, 7.93, 2.932], [10.416, 7.297, 9.711], [9.793, 0.883, 1.621], [6.23, 3.41, 2.959], [5.716, 8.912, 3.866], [8.619, 9.605, 2.941]], "Y": [[8.389, 10.17, 9.495], [6.74, 0.333, 6.232], [1.134, 3.879, 0.779], [0.1, 6.531, 3.287]]}}, "run_times": ["a learned potential's quench at 7 K/ps in LAMMPS, 4 melts to a run, 4 runs (400 atoms): 3,786 to 3,868 s each on 4 vCPUs (AMD EPYC).", "a learned potential's quench of 6 small cells in LAMMPS (82 atoms): 195 s on 4 vCPUs (AMD EPYC).", "r²SCAN relaxation, 6 runs (77 to 82 atoms): 39 to 63 s each on 16 vCPUs (Intel Xeon).", "r²SCAN single point, 6 runs (77 to 82 atoms): 9 to 17 s each on 16 vCPUs (Intel Xeon).", "HSE06 single point, 6 runs (77 to 82 atoms): 22 to 28 s each on 16 vCPUs (Intel Xeon)."]}